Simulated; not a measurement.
{"film": "amorphous In–Ga oxide (In:Ga = 1:2)", "defect": "an added O₂ molecule", "series": "O₂ molecules in amorphous In–Ga oxide (In:Ga = 1:2), from site to site", "method": "Plane-wave PAW DFT in our DFT code, at the one k-point (¼, ¼, ¼) and at the film's own fixed lattice. r²SCAN found the structures, with the middle of a smooth cutoff at 330 eV in the searches and then at 540 eV. HSE06, DD-PBE0 and HISS are single points at those structures, at 510 eV. DD-PBE0 has 1/ε∞ = 0.284 of exact exchange, by the film's calculated ε∞, and HISS is a double range-separated hybrid. An even number of electrons was relaxed without spin, and then tested for a lower magnetic state in r²SCAN, but not in the hybrids. \"HSE06, relaxed\" is no single point, but has each structure converged again in HSE06. At each charge DFT relaxed starting structures about the site. Where a first round of those gave a form of the wanted sort, with an even number of electrons, a learned potential proposed more. The lowest form of that sort was taken, which needn't be the lowest in the cell. Where hops were searched, it then settled, step by step, into any lower minimum that it reaches with its charge kept, either over less than 0.2 eV or, if that minimum is no hop away, by a way no higher than its lowest hop. The film wasn't annealed about it. The two added O stay bonded: as a molecule at 0, a superoxide at −1 and a peroxide at −2. Unlike other even forms, the molecule was relaxed with spin, as a triplet, and has to keep at least 1.4 of its spin of 2 on its own atoms. Two separate added O may lie lower, and so may the charge −4, as two oxide ions. The first starts lay within about 3.5 Å of the chosen O, and were followed wherever they relaxed to. No dispersion correction was added, which would lower a molecule's energy in the film. Its turning and rattling are treated as harmonic vibrations, which is crude in a wide void. A hop moves the defect by over 1.5 Å, or changes which anions are bonded to each other. It keeps its charge all the way, and in r²SCAN has a barrier back of at least 0.15 eV. Ways on which the charge leaves for a band weren't aimed at, and don't count. A hop may only cross the void that it's in, and leaving that can take several times as much, so the lowest doesn't show how mobile it is. It starts beside its cell's widest void, so the barriers to leaving that are probably higher than those between narrower places. Only the triplet's moves to other voids were aimed at, and at most sites only to those in which the molecule has at least 1.6 of its spin. That shuts out narrow voids, and any where it shares its spin with the film's O. A way counts if it keeps 1.4 at every minimum, though it may have less at a saddle. Splitting, or bonding to the film's O as a singlet, may be easier. A hop's barrier is r²SCAN's highest saddle over the start, with no zero-point energy or correction for images. Where it has several, those within 0.1 eV of that one were tested too, and some lower ones, as where its prefactor is large. Its rate adds the waiting time over any of them that lengthens the wait by a quarter or more in some method. An untested one may still be the slowest. A rate is along that one way, and counts no time in any minimum but the start. A hop's end may fall further. A single hop may be undone, so these aren't the activation energies of diffusion. Climbing-image nudged elastic bands (NEBs) ran towards the likeliest neighbouring minima. A saddle was sought at each hump, and any that converged was relaxed down both sides, until saddles, or NEBs with no hump, joined the two ends, or a few rounds had run. The lowest hops found are given, with each sort of end in turn. Rates are from harmonic transition-state theory with quantum modes and no thermal expansion, times Skodje and Truhlar's tunnelling factor for a parabolic barrier. A prefactor is one saddle's rate divided by exp(−barrier/kT), so it includes the zero-point energy, which the barrier leaves out. Every method's rate has r²SCAN's prefactor, in which any other mode within 15 cm⁻¹ of zero counts as 15. The modes are the whole cell's, at the lower cutoff. Structures and charges are r²SCAN's. A way that was still unjoined after a few rounds of NEBs was dropped, unless those put it under every joined hop, in which case more were run. In, Ga and Zn count as bonded to O, F or N within 2.65, 2.35 and 2.5 Å, and to Cl within 0.35 more. Two anions are bonded within 2.1 Å, or 2.3 with Cl. A metal's count of O leaves out an added O₂. Its bond to O is broken or made if it passes that length by 0.15 Å on both sides.", "film's_making": "The film is modelled by 8 cubic, periodic and stoichiometric cells of 180 atoms, with no surface and no hydrogen of their own. A learned potential cooled each from a melt, at 10 K/ps from 1,900 to 700 K, at no pressure. r²SCAN relaxed the cells to zero pressure, though a cube keeps a shear stress of about 1 GPa, and aged them: it put a vacancy (neutral, and +2) or a proton at each O, or a hydride beside each metal atom, relaxed, undid that and relaxed again, and kept any form that was over 0.04 eV lower with no O–O or metal–metal bond. A wider search can still find lower ones. A sputtered or ALD film isn't made so, and its structure may differ.", "known_errors": "At 14 sites of seven such defects in two compositions, r²SCAN's search was repeated with about twice the starts and paths. Two, of F and Cl in an O's place, found lower starts and hadn't ended. Of the others' 14 lowest barriers, eight stayed within 0.05 eV, and six fell, by 3 to 23%, so a lower hop is often missed. Converged again in cells four times as large, in r²SCAN at the lower cutoff, 13 barriers moved by 0.06 eV (root mean square; 4% of their mean), and one of them by about 20%. Another, which moves 26 atoms, didn't converge there. At the same structures, 94 r²SCAN barriers, none of them O₂'s, differed in VASP by 0.05 eV (root mean square; 4% of their mean), and the oxide ion's by 9%. Against the RPA at the same structures, 131 barriers of F, Cl, N₂ and the oxide ion differed by 8% in r²SCAN, 4% in HSE06, 5% in DD-PBE0 and 14% in HISS (root mean squares, over their mean of 1.3 eV). These defects' prefactors weren't tested, and nor was the harmonic approximation.", "lab_check": "We know of no measured barrier or rate that is surely this defect's, so these values are unchecked.", "cell": {"atoms": "In24 Ga48 O108", "side_Å": 13.07, "film's_density_g/cm³": 5.82}, "site": "cell 6, site 82, an O that was chosen beside its cell's widest void", "charges": [{"charge": "0", "start": {"it_is": "a triplet O₂ molecule", "bonds": ["O–O at 1.220 Å"], "its_anions": [{"atom": "O", "its_metals_(and_how_many_O_each_has)": "none", "Bader_charge_e": -0.17, "spin": 0.76}, {"atom": "O", "its_metals_(and_how_many_O_each_has)": "none", "Bader_charge_e": -0.03, "spin": 0.93}]}, "other_charges'_lowest_forms,_with_electrons_at_the_conduction_edge": {"−1": {"away_Å": 0.2, "over_this_start,_with_that_move_but_no_barrier_eV": {"r²SCAN": -1.2, "HSE06": -1.48, "DD-PBE0": -1.92, "HISS": -1.93, "HSE06, relaxed": -1.5}}, "−2": {"away_Å": 0.2, "over_this_start,_with_that_move_but_no_barrier_eV": {"r²SCAN": -1.73, "HSE06": -2.12, "DD-PBE0": -2.96, "HISS": -2.84, "HSE06, relaxed": -2.16}}}, "search": "12 relaxations at neighbouring places, 11 NEBs and 14 saddles, some of which may be the same", "hops": [{"hop": "O₂ moves to another place", "its_move_Å": 5.11, "saddles_on_the_way": 3, "film's_change": {"furthest_move": "O by 5.21 Å", "move_over_0.5_Å": "4 O"}, "saddle": {"its_unstable_mode_moves_most": "O", "bonds": ["O–O at 1.216 Å"], "its_anions": [{"atom": "O", "its_metals_(and_how_many_O_each_has)": "none", "Bader_charge_e": -0.08, "spin": 0.89}, {"atom": "O", "its_metals_(and_how_many_O_each_has)": "none", "Bader_charge_e": -0.08, "spin": 0.89}], "atoms_within_3.5_Å_of_the_moving_O_xyz": "O 0.00 0.00 0.00; O 0.39 1.09 0.39; O 1.52 -1.96 0.08; O 1.17 0.25 -2.22; O -2.03 1.52 0.00; Ga -1.74 0.85 1.66; O -1.10 -0.83 2.41; Ga 2.14 -1.11 -1.49; O -1.31 -2.56 -0.07; O 2.68 1.22 -0.21; Ga -2.31 1.15 -1.68; O 1.51 0.11 2.71; In 2.85 -0.65 1.24; Ga 1.93 2.39 -1.42; Ga 0.39 -3.37 0.02; O -0.70 2.00 2.66; O -2.45 -0.60 -2.29; Ga -2.08 -2.19 1.64", "imaginary_wavenumber_cm⁻¹": 91}, "end": {"it_is": "a triplet O₂ molecule", "bonds": ["O–O at 1.217 Å"], "its_anions": [{"atom": "O", "its_metals_(and_how_many_O_each_has)": "none", "Bader_charge_e": -0.13, "spin": 0.82}, {"atom": "O", "its_metals_(and_how_many_O_each_has)": "none", "Bader_charge_e": -0.04, "spin": 0.91}]}, "end_over_the_start_eV": {"r²SCAN": 0.45, "HSE06": 0.42, "DD-PBE0": 0.44, "HISS": 0.5, "HSE06, relaxed": 0.43}, "barrier_eV": {"r²SCAN": 0.75, "HSE06, relaxed": 0.64}, "barrier's_range_across_methods": {"eV": 0.19, "percent_of_their_mean": 30}, "zero-point_change_eV": 0.02, "other_saddles_that_slow_it": [{"over_r²SCAN's_highest_eV": {"r²SCAN": -0.03, "HSE06": 0.08, "DD-PBE0": 0.11, "HISS": 0.2}, "imaginary_wavenumber_cm⁻¹": 54, "zero-point_change_eV": 0.01, "prefactor_THz": {"100 °C": 0.75, "250 °C": 0.77, "400 °C": 0.77}}, {"over_r²SCAN's_highest_eV": {"r²SCAN": -0.1, "HSE06": 0.03, "DD-PBE0": 0.06, "HISS": 0.15}, "imaginary_wavenumber_cm⁻¹": 61, "zero-point_change_eV": 0.01, "prefactor_THz": {"100 °C": 0.7, "250 °C": 0.71, "400 °C": 0.71}}], "rates": {"100 °C": {"prefactor_THz": 4.3, "log10_of_the_rate_per_second": {"r²SCAN": 1.9, "HSE06": 2.1, "DD-PBE0": 2.0, "HISS": 1.4, "HSE06, relaxed": 2.0}, "range_in_decades": 0.7}, "250 °C": {"prefactor_THz": 5.1, "log10_of_the_rate_per_second": {"r²SCAN": 4.7, "HSE06": 4.8, "DD-PBE0": 4.7, "HISS": 4.4, "HSE06, relaxed": 4.8}, "range_in_decades": 0.5}, "400 °C": {"prefactor_THz": 5.5, "log10_of_the_rate_per_second": {"r²SCAN": 6.3, "HSE06": 6.4, "DD-PBE0": 6.3, "HISS": 6.0, "HSE06, relaxed": 6.3}, "range_in_decades": 0.4}}, "notes": ["Its rates count the other saddles given too, while the barrier and the prefactor beside them are those of r²SCAN's highest alone. A height over it is from single points at both saddles, as the search left them, with spin. Relaxed HSE06 takes HSE06's."]}], "notes": ["In r²SCAN, HSE06, DD-PBE0, HISS and relaxed HSE06, another charge's lowest form lies under the top of every hop that was found, so it may sooner change its charge in a film that has free electrons. Doing so in place may take more."]}], "note_on_the_runs": "A run of rough relaxations has up to four, with the time of all and the steps of the longest.", "run_times": ["rough r²SCAN relaxations of a search, in our DFT code, 3 runs (182 atoms): 996 to 1,358 s each on 8 vCPUs (AMD EPYC, AMD EPYC 9755).", "rough r²SCAN bands, with their saddles and descents, in our DFT code, 11 runs (182 atoms): 676 to 5,979 s each on 8 vCPUs (AMD EPYC, AMD EPYC 9755, Intel Xeon).", "r²SCAN saddle search and single point, in our DFT code (182 atoms): 870 s on 16 vCPUs (AMD EPYC).", "single points in HSE06, DD-PBE0, HISS, with the search for lower states, in our DFT code, 2 runs (182 atoms): 216 to 351 s each on one H100.", "HSE06 saddle search and single point, in our DFT code (182 atoms): 186 s on one H100.", "r²SCAN relaxation and single point, in our DFT code (182 atoms): 688 s on 16 vCPUs (AMD EPYC).", "HSE06 relaxation and single point, in our DFT code (182 atoms): 99 s on one H100.", "the whole cell's rough r²SCAN force constants, by finite differences, in our DFT code, 4 runs (182 atoms): 339 to 378 s each on one H100.", "single points in r²SCAN, HSE06, DD-PBE0, HISS, with the search for lower states, in our DFT code, 3 runs (182 atoms): 260 to 404 s each on one H100."]}